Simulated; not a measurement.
{"formula": "CaPd2In5", "space_group": "Immm", "property": "orbital make-up of the electronic states", "method": {"name": "r²SCAN, with Löwdin's projections of the states", "program": "our DFT code", "known_error": "In our tests on 61 crystals, our DFT code and VASP agreed within 0.05 eV on a centre and 1 point on a share nine times in ten, but another choice of orbitals often changes a share by 10 to 60% of itself, and typically moves a centre by 0.1 eV, or by 0.3 for an early metal's d and 0.7 for a metal's p."}, "notes": ["Our DFT code projects the states on free atoms' orbitals, made orthogonal by Löwdin's method, and our own script averages over energy, so counts and shares are approximate.", "A shell's centre is the mean energy of the middle 80% of its filled states, over all its element's atoms, and its marks are the means around their 10% and 90% points. Its count includes its share of the bonds, so a formally empty shell has one too.", "Energies are from the Fermi level, and states are counted down to −12 eV, or −17 for In 5s and In 5p. A shell may have gaps between its marks, so its centre is a mean and needn't be a level. Weight in a distant band can pull a mark far out, and the centre too.", "Densities of states are of both spins, and are converged to about 5%, except beside narrow peaks and in dips. Those at the Fermi level are averaged over about 0.1 eV, so beside a steep edge they take in its tail.", "The rest of the states lies in shells that aren't named, such as most elements' outer s, or in no orbital, as between the atoms. Most metals' empty p shells aren't projected on, so their neighbours' counts and shares take in part of that weight.", "The empty d shell of Ca is projected on for the shares, and not for the counts.", "The d shell of Ca is wide enough to take in part of the neighbours' states, so its weight at the Fermi level can be too high.", "These states are calculated without spin–orbit coupling, which would split In 5p."], "structure": {"cell": {"a": 4.247, "b": 8.114, "c": 10.645}, "sites": [["Ca", "2a", 0, 0, 0], ["Pd", "4j", 0.5, 0, 0.2511], ["In", "2d", 0.5, 0, 0.5], ["In", "8l", 0, 0.1966, 0.3495]], "relaxed_in": "r²SCAN", "starting_structure": "a guess, made by putting other elements into a known structure and scaling its cell"}, "values": {"filled_shells": {"Pd 4d": {"electrons_per_atom": 9.4, "centre_eV": -3.36, "lower_mark_eV": -4.5, "upper_mark_eV": -2.1}, "In 5s": {"electrons_per_atom": 1.1, "centre_eV": -5.69, "lower_mark_eV": -8.9, "upper_mark_eV": -1.5}, "In 5p": {"electrons_per_atom": 2.1, "centre_eV": -3.24, "lower_mark_eV": -7.5, "upper_mark_eV": -0.6}}, "states_at_the_fermi_level_per_eV_per_atom": 0.31, "mean_states_per_eV_per_atom_in_ranges_from_the_fermi_level": {"−1.5 to 0 eV": 0.43, "−0.3 to 0 eV": 0.33, "0 to 0.3 eV": 0.31, "0 to 1.5 eV": 0.31}, "shares_at_the_fermi_level_percent": {"In 5p": 59, "Pd 4d": 13, "In 5s": 11, "Ca 3d": 9, "the rest": 7}, "states_at_the_fermi_level_per_eV_per_atom_of_its_element": {"Ca 3d": 0.23, "Pd 4d": 0.16, "In 5s": 0.054, "In 5p": 0.29}}, "ground_state": {"method": "r²SCAN", "program": "our DFT code", "energy_above_hull_meV_per_atom": 66, "magnetic_order": "none"}, "notes_on_the_results": {"notes": ["Within 1.5 eV of the Fermi level the density of states, per eV and atom and averaged over about 0.1 eV, is highest (0.49) at −1.05 eV. Within 1.5 eV of the Fermi level it is lowest (0.27) at +1.30 eV."]}, "run_times": {"this_property": ["Our DFT code, r²SCAN single point with density of states, 2 runs (8 atoms, 10×10×10 k-mesh, 18×18×18 k-mesh for the density of states): 55 to 72 s each on 16 vCPUs.", "Of these, the runs added for the analysis of the shells (methods run: r²SCAN) used 15 vCPU-minutes.", "Of these, the runs added for the analysis of the Fermi level (methods run: r²SCAN) used 19 vCPU-minutes.", "A calculation may also rest on runs that weren't added for it."]}}